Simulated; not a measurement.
{"reaction": "Al(CH3)3 + SiH4 → Al(SiH3)(CH3)2 + CH4", "what": "Silylation in the gas: the SiH3 of SiH4 takes the place of CH3 on Al, and that leaves with its H.", "about": "One reaction of two uncharged molecules in the gas. The first is a precursor for atomic layer or chemical vapour deposition, a fragment of one or the product of its earlier exchanges, and the other a co-reactant, etchant, by-product or radical that it may meet. Such reactions run where doses overlap, and are only analogues of those on a surface. The reaction was listed by rule, so the same pair may react faster in another way, and its molecules may never have been made. Each is taken as a monomer, though some, such as BH3 and many of Al's, dimerise. Formulas show which atoms are joined, and no multiple bonds.", "method": {"program": "PySCF 2.15.1, in Gaussian basis sets with density fitting. Elements beyond Kr have scalar-relativistic core potentials, and lighter ones no relativity.", "search": "The learned potential OrbMol-v2 searched each molecule's shapes, conformers and spins. It sought the path from random guesses with the bonds half made, and by drawing the free molecules together, and followed each saddle down on both sides. Isomers of one complex are taken to interconvert freely.", "structures": "The lowest few forms of each molecule and the lowest path's saddles were relaxed in ωB97X-D3(BJ), in def2-TZVP with def2-SVP on C and H. So were that path's intermediates, and the reactants' complex and the deepest one where the potential binds them by over 34 kJ/mol, in one whole spin. That functional also gave the harmonic vibrations (by finite differences), the dipoles, the Mayer bond orders and the Hirshfeld charges, whose free atoms are spherical, spin-restricted Hartree–Fock ones.", "energies": "Single points on those structures in def2-TZVPD, with no counterpoise correction. ωB97M-V is the main method, and each molecule has the spin that is lowest in it. Open shells are unrestricted, and so is a singlet saddle, pair's complex or molecule with a partly filled d shell, where ωB97X-D3(BJ) finds that lower. Those states were tested for stability only in that functional, from which the others start. The d⁰ molecules of Cr, Ru and Os were tested too, unless a doubt says otherwise, but are taken as open shells only where all four functionals prefer that by 8 kJ/mol or more, since exact exchange favours it. Other singlet molecules are restricted and untested. r²SCAN has no exact exchange, and usually puts barriers too low. Spin–orbit coupling is left out, but for the levels of free O, OH and halogen atoms, which are from separate first-order PBE0 runs in our DFT code.", "CCSD(T)": "On restricted Hartree–Fock orbitals with a frozen core, in def2-TZVPP, plus MP2's change on going to def2-QZVPP. It isn't extrapolated to a complete basis. Transition metals' outer s and p shells, and the d shells of Ga to Br and In to I, are correlated in these valence bases with no counterpoise correction, which overbinds their saddles and complexes (by up to 26 kJ/mol, or 39%, in a few tests in MP2).", "thermal_terms": "Ideal gases at 1 bar, of rigid rotors with unscaled harmonic vibrations, each in one conformer. The entropy of modes under about 100 cm⁻¹ is damped by Grimme's formula. All the methods share these terms.", "rates": "Transition-state theory from the free reactants over each saddle, with Eckart's tunnelling. That is in series with their meeting, as hard spheres 5 Å across, and with the products' parting, by detailed balance with such a meeting (or for a single product, with its falling apart at kT/h). They're forward rates, in the limit of high pressure, with any complex in a steady state. An error of 10 kJ/mol changes one eightfold at 300 °C. The shared entropies' error can be tenfold too, and isn't in the spread."}, "known_errors": ["Against measurements on small molecules, ωB97M-V missed three of our five marks. Its reaction enthalpies are off by 7 kJ/mol on average (8%) in 27 cases with no transition metal, which passed, and by 20 (24%) in 14 with one, which missed. Its 16 rates of abstraction are off threefold on average, which passed. Its 12 other rates are off twentyfold, and their changes between like cases by 106%, which missed. The worst are its only two of transition metals: Ti(NMe2)4 with NH3 is ten million times too slow, for no known reason, and Fe(CO)4 with H2, which changes spin, 20,000 times too fast. Its 20 activation energies are off by 7 kJ/mol (42%), which missed. In that order CCSD(T), which lacks that Ti case, is off by 6%, 16%, elevenfold, eightfold and 21%. Four more cases have no calculated rate. Nearly all the rates are of silanes and germanes, and none is of Mo, W, Ru, Rh or Ir, nor of an exchange between centres, a silylation, an addition to an oxo or a transfer of O.", "In 47 random cases with a rate, most of them small, a separate search from other random starts gave one over ten times higher in 1 (2%), by 300,000 times, and over ten times lower in 2.", "DFT refines only the potential's lowest saddle for a stage, unless that fails. "], "molecules": {"Al(CH3)3": {"spin": "singlet", "reacting_bonds": ["Al–C 1.96 Å, order 1.05"], "dipole_D": 0.01, "symmetry_number": 6}, "SiH4": {"spin": "singlet", "reacting_bonds": ["H–Si 1.48 Å, order 0.96"], "dipole_D": 0.0, "symmetry_number": 12}, "Al(SiH3)(CH3)2": {"spin": "singlet", "reacting_bonds": ["Al–Si 2.45 Å, order 0.90"], "charges_e": ["Al +0.51"], "dipole_D": 1.45, "symmetry_number": 2}, "CH4": {"spin": "singlet", "reacting_bonds": ["H–C 1.10 Å, order 1.00"], "dipole_D": 0.0, "symmetry_number": 12}}, "reaction_enthalpy_at_298_K_kJ_mol": {"ωB97M-V": 3.6, "PW6B95-D3(BJ)": -7.8, "PBE0-D3(BJ)": -13.1, "r²SCAN-D4": -6.5, "CCSD(T)": -2.9, "range": "16.7 kJ/mol, of values near zero", "signs": "differ"}, "of_which_zero_point_kJ_mol": 6.6, "reaction_entropy_at_298_K_J_mol_K": 13.9, "ωB97M-V_reaction_free_energy_at_1_bar_kJ_mol": {"100 °C": -1.5, "200 °C": -2.7, "300 °C": -3.9, "400 °C": -5.0}, "paths": [{"whole_spin": "singlet", "tries": 128, "path": "The lowest found. A lower one may exist.", "stages": [{"saddle_between": "the reactants' complex and the products' complex, by descents on the potential, whose saddle is like this one", "imaginary_mode_cm-1": "1375i", "enthalpy_over_the_free_reactants_at_298_K_kJ_mol": {"ωB97M-V": 135.3, "PW6B95-D3(BJ)": 119.9, "PBE0-D3(BJ)": 102.7, "r²SCAN-D4": 100.8, "CCSD(T)": 136.4, "range": "35.6 kJ/mol, 30% of their mean size", "signs": "agree"}, "of_which_zero_point_kJ_mol": 3.6, "entropy_at_298_K_J_mol_K": -134.5, "parting": ["Al–C 2.12 Å, order 0.65", "H–Si 1.88 Å, order 0.39"], "forming": ["Al–Si 2.62 Å, order 0.43", "H–C 1.51 Å, order 0.32"], "other_bonds_between_the_two": ["Al–H 1.67 Å, order 0.27"], "charge_on_the_first_reactants_atoms_e": 0.03, "structure_Å": "Al 0.00 0.00 0.00; C 1.47 1.17 0.53; H 1.86 1.75 -0.33; H 1.16 1.88 1.30; H 2.31 0.58 0.94; C -0.09 -1.36 -1.39; H -1.11 -1.78 -1.48; H 0.59 -2.20 -1.17; H 0.19 -0.96 -2.38; C -0.98 -0.71 1.74; H -0.12 -1.39 1.93; H -1.07 -0.07 2.62; H -1.87 -1.35 1.65; Si -2.00 1.61 -0.50; H -1.45 0.32 0.76; H -1.34 2.14 -1.73; H -2.25 2.78 0.39; H -3.31 1.05 -0.92"}]}], "rates": {"°C": [100, 200, 300, 400], "log10_rate_constant_cm3_per_molecule_and_s": {"ωB97M-V": [-31.7, -27.8, -25.1, -23.1], "PW6B95-D3(BJ)": [-29.5, -26.1, -23.7, -21.9], "PBE0-D3(BJ)": [-27.1, -24.2, -22.1, -20.6], "r²SCAN-D4": [-26.9, -23.9, -21.9, -20.5], "CCSD(T)": [-31.8, -27.9, -25.2, -23.2], "range": [4.9, 4.0, 3.3, 2.7]}, "ωB97M-V_log10_chance_per_collision": [-22.4, -18.5, -15.8, -13.9], "ωB97M-V_limited_at_300_°C_by": "a saddle", "ωB97M-V_tunnelling_factor_at_the_highest_saddle": [4.6, 2.3, 1.7, 1.5]}, "run_times": ["search over shapes, conformers and spins, with the learned potential OrbMol-v2, 4 runs (5 to 13 atoms): 9 to 30 s each on 4 vCPUs (AMD EPYC, Intel Xeon).", "ωB97X-D3(BJ) relaxations and vibrations, and single points in four functionals, in PySCF, 4 runs (5 to 13 atoms): 15 to 394 s each on 4 vCPUs (AMD EPYC).", "search for a reaction's path, with the learned potential OrbMol-v2, 2 runs (18 atoms): 419 to 552 s each on 16 vCPUs (AMD EPYC).", "ωB97X-D3(BJ) saddle search and vibrations, and single points in four functionals, in PySCF (18 atoms): 480 s on 8 vCPUs (Intel Xeon).", "CCSD(T) in a triple-zeta basis, and MP2 in that and a quadruple-zeta one, in PySCF (18 atoms): 1,400 s on 16 vCPUs (Intel Xeon).", "CCSD(T) in a triple-zeta basis, and MP2 in that and a quadruple-zeta one, in PySCF, 2 runs (13 atoms): 398 to 442 s each on 8 vCPUs (AMD EPYC).", "CCSD(T) in a triple-zeta basis, and MP2 in that and a quadruple-zeta one, in PySCF, 2 runs (5 atoms): 7 to 38 s each on 4 vCPUs (AMD EPYC)."]}